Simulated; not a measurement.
{"series": "Light impurities in Ni₂Si, at Ni vacancies", "what_changes": "the guest", "about": "These values are gathered from the members' own records, and the series may have further members that aren't given here. A pair of members is compared in the methods that have both. The methods disagree on it if two put it in opposite orders, each by more than any stated margin, and it's otherwise too close to tell if one is within that margin. Signs are counted likewise. A percentage is null where the mean size is within the margin. Agreement between methods doesn't show that they're right.", "quantities": [{"quantity": "the static solution energy from the guest's element, with the removed atom going to its own pure element, in eV", "methods_and_checks": ["Calculated in VASP, in an ideal crystal, at r²SCAN's structures, which began from learned potentials' searches. The other methods are single points. We found no sound measurement for this sort of guest and host, so these values are unchecked."], "members": [{"member": "H", "note": "The guest's element is taken as H₂ gas. Ni has 2 kinds of site, and its lowest vacancy found is on the Wyckoff site 4c alone, and on another site 4c with the guest, so the binding energy includes that move.", "r²SCAN": 1.79, "r²SCAN+rVV10": 1.81, "PBEsol": 1.71, "RPBE": 1.9}, {"member": "He", "note": "The guest's element is taken as He gas. Ni has 2 kinds of site, and its lowest vacancy found is on the Wyckoff site 4c alone, and on another site 4c with the guest, so the binding energy includes that move.", "r²SCAN": 3.02, "r²SCAN+rVV10": 3.07, "PBEsol": 3.06}, {"member": "B", "note": "The guest's element is taken as α-rhombohedral B. Ni has 2 kinds of site, and its lowest vacancy found is on the Wyckoff site 4c alone, and on another site 4c with the guest, so the binding energy includes that move. That vacancy isn't a plain one: with the guest a host atom takes another element's site.", "r²SCAN": 2.59, "r²SCAN+rVV10": 2.58, "PBEsol": 2.52, "RPBE": 2.58}, {"member": "C", "note": "The guest's element is taken as diamond, which is not its standard state. Ni has 2 kinds of site, and its lowest vacancy found is on the Wyckoff site 4c with or without the guest.", "r²SCAN": 3.62, "r²SCAN+rVV10": 3.66, "PBEsol": 3.65, "RPBE": 3.49}, {"member": "O", "note": "The guest's element is taken as O₂ gas. Ni has 2 kinds of site, and its lowest vacancy found is on the Wyckoff site 4c alone, and on another site 4c with the guest, so the binding energy includes that move.", "r²SCAN": 0.13, "r²SCAN+rVV10": 0.11, "PBEsol": 0.36, "RPBE": 0.53}, {"member": "F", "note": "The guest's element is taken as F₂ gas. Ni has 2 kinds of site, and its lowest vacancy found is on the Wyckoff site 4c with or without the guest.", "r²SCAN": 0.28, "r²SCAN+rVV10": 0.26, "PBEsol": 0.51, "RPBE": 0.53}, {"member": "P", "note": "The guest's element is taken as P₂ gas, which is not its standard state. In the lowest interstitial at least one of the host's atoms has left its own site, which may take a high barrier. The values assume that such an atom stays near, though it may go off altogether and leave the guest with a vacancy. By the quicker settings, the guest in the undisturbed crystal lies about 0.6 eV higher, and would have a higher solution energy, a stronger binding to vacancies and perhaps a lower barrier, by up to that much. Ni has 2 kinds of site, and its lowest vacancy found is on the Wyckoff site 4c alone, and on another site 4c with the guest, so the binding energy includes that move. That vacancy isn't a plain one: with the guest a host atom takes another element's site. Its own record lists a doubt.", "r²SCAN": 1.08, "r²SCAN+rVV10": 0.89, "PBEsol": 0.7, "RPBE": 1.4}, {"member": "S", "note": "The guest's element is taken as S₂ gas, which is not its standard state. Ni has 2 kinds of site, and its lowest vacancy found is on the Wyckoff site 4c alone, and on another site 4c with the guest, so the binding energy includes that move. That vacancy isn't a plain one: with the guest a host atom takes another element's site. Its own record lists a doubt.", "r²SCAN": 2.62, "r²SCAN+rVV10": 2.44, "PBEsol": 2.18, "RPBE": 2.82}, {"member": "Cl", "note": "The guest's element is taken as Cl₂ gas. Ni has 2 kinds of site, and its lowest vacancy found is on the Wyckoff site 4c alone, and on another site 4c with the guest, so the binding energy includes that move. That vacancy isn't a plain one: with the guest a host atom takes another element's site. Its own record lists a doubt.", "r²SCAN": 4.9, "r²SCAN+rVV10": 4.77, "PBEsol": 4.67, "RPBE": 5.0}, {"member": "Ar", "note": "The guest's element is taken as Ar gas. Ni has 2 kinds of site, and its lowest vacancy found is on the Wyckoff site 4c alone, and on another site 4c with the guest, so the binding energy includes that move. Its own record lists a doubt.", "r²SCAN": 9.24, "r²SCAN+rVV10": 9.16, "PBEsol": 8.74, "RPBE": 8.82}, {"member": "Br", "note": "The guest's element is taken as Br₂ gas, which is not its standard state. Ni has 2 kinds of site, and its lowest vacancy found is on the Wyckoff site 4c alone, and on another site 4c with the guest, so the binding energy includes that move. That vacancy isn't a plain one: with the guest a host atom takes another element's site. Its own record lists a doubt.", "r²SCAN": 5.77, "r²SCAN+rVV10": 5.62, "PBEsol": 5.29, "RPBE": 5.67}, {"member": "I", "note": "The guest's element is taken as I₂ gas, which is not its standard state. Ni has 2 kinds of site, and its lowest vacancy found is on the Wyckoff site 4c alone, and on another site 4c with the guest, so the binding energy includes that move. That vacancy isn't a plain one: with the guest a host atom takes another element's site. Its own record lists a doubt.", "r²SCAN": 6.78, "r²SCAN+rVV10": 6.58, "PBEsol": 6.05, "RPBE": 6.46}]}, {"quantity": "the static binding energy of an interstitial guest to the vacancy, positive where they attract, in eV", "methods_and_checks": ["Calculated in VASP, in an ideal crystal, at r²SCAN's structures, which began from learned potentials' searches. The other methods are single points. We found no sound measurement for this sort of guest and host, so these values are unchecked."], "members": [{"member": "H", "note": "Ni has 2 kinds of site, and its lowest vacancy found is on the Wyckoff site 4c alone, and on another site 4c with the guest, so the binding energy includes that move.", "r²SCAN": 0.38, "r²SCAN+rVV10": 0.37, "PBEsol": 0.31, "RPBE": 0.34}, {"member": "He", "note": "Ni has 2 kinds of site, and its lowest vacancy found is on the Wyckoff site 4c alone, and on another site 4c with the guest, so the binding energy includes that move.", "r²SCAN": 2.94, "r²SCAN+rVV10": 2.99, "PBEsol": 2.93, "RPBE": 2.77}, {"member": "B", "note": "Ni has 2 kinds of site, and its lowest vacancy found is on the Wyckoff site 4c alone, and on another site 4c with the guest, so the binding energy includes that move. That vacancy isn't a plain one: with the guest a host atom takes another element's site.", "r²SCAN": 0.74, "r²SCAN+rVV10": 0.83, "PBEsol": 0.82, "RPBE": 0.56}, {"member": "C", "note": "Ni has 2 kinds of site, and its lowest vacancy found is on the Wyckoff site 4c with or without the guest.", "r²SCAN": 0.36, "r²SCAN+rVV10": 0.41, "PBEsol": 0.44, "RPBE": 0.28}, {"member": "O", "note": "Ni has 2 kinds of site, and its lowest vacancy found is on the Wyckoff site 4c alone, and on another site 4c with the guest, so the binding energy includes that move.", "r²SCAN": 1.12, "r²SCAN+rVV10": 1.1, "PBEsol": 1.01, "RPBE": 1.08}, {"member": "F", "note": "Ni has 2 kinds of site, and its lowest vacancy found is on the Wyckoff site 4c with or without the guest.", "r²SCAN": 1.96, "r²SCAN+rVV10": 2.01, "PBEsol": 2.07, "RPBE": 1.9}, {"member": "P", "note": "In the lowest interstitial at least one of the host's atoms has left its own site, which may take a high barrier. The values assume that such an atom stays near, though it may go off altogether and leave the guest with a vacancy. By the quicker settings, the guest in the undisturbed crystal lies about 0.6 eV higher, and would have a higher solution energy, a stronger binding to vacancies and perhaps a lower barrier, by up to that much. Ni has 2 kinds of site, and its lowest vacancy found is on the Wyckoff site 4c alone, and on another site 4c with the guest, so the binding energy includes that move. That vacancy isn't a plain one: with the guest a host atom takes another element's site. Its own record lists a doubt.", "r²SCAN": 2.44, "r²SCAN+rVV10": 2.54, "PBEsol": 2.55, "RPBE": 2.19}, {"member": "S", "note": "Ni has 2 kinds of site, and its lowest vacancy found is on the Wyckoff site 4c alone, and on another site 4c with the guest, so the binding energy includes that move. That vacancy isn't a plain one: with the guest a host atom takes another element's site. Its own record lists a doubt.", "r²SCAN+rVV10": 2.52, "PBEsol": 2.49, "RPBE": 1.96}, {"member": "Cl", "note": "Ni has 2 kinds of site, and its lowest vacancy found is on the Wyckoff site 4c alone, and on another site 4c with the guest, so the binding energy includes that move. That vacancy isn't a plain one: with the guest a host atom takes another element's site. Its own record lists a doubt.", "r²SCAN+rVV10": 2.39, "RPBE": 1.96}, {"member": "Ar", "note": "Ni has 2 kinds of site, and its lowest vacancy found is on the Wyckoff site 4c alone, and on another site 4c with the guest, so the binding energy includes that move. Its own record lists a doubt.", "r²SCAN+rVV10": 3.24, "PBEsol": 3.38, "RPBE": 2.96}, {"member": "Br", "note": "Ni has 2 kinds of site, and its lowest vacancy found is on the Wyckoff site 4c alone, and on another site 4c with the guest, so the binding energy includes that move. That vacancy isn't a plain one: with the guest a host atom takes another element's site. Its own record lists a doubt.", "r²SCAN+rVV10": 3.11, "RPBE": 2.57}, {"member": "I", "note": "Ni has 2 kinds of site, and its lowest vacancy found is on the Wyckoff site 4c alone, and on another site 4c with the guest, so the binding energy includes that move. That vacancy isn't a plain one: with the guest a host atom takes another element's site. Its own record lists a doubt.", "r²SCAN+rVV10": 3.13, "PBEsol": 3.17, "RPBE": 2.68}]}]}